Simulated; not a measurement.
{"series": "On oxides, BF₃ hands one F to a metal atom, while the rest of it bonds to an O atom", "what_changes": "the surface", "about": "These values are gathered from the members' own records, and the series may have further members that aren't given here. A pair of members is compared in the methods that have both. The methods disagree on it if two put it in opposite orders, each by more than any stated margin, and it's otherwise too close to tell if one is within that margin. Signs are counted likewise. A percentage is null where the mean size is within the margin. Agreement between methods doesn't show that they're right.", "quantities": [{"quantity": "the barrier from the lowest earlier minimum on the surface to the saddle, in eV", "methods_and_checks": ["A model of a step in thermal atomic layer etching. Materials and reagents are varied systematically, so this pair needn't be a known or workable etch. A star marks what is bound to the surface. Each gas is the one written molecule, though some would condense or form dimers, as those of Al and Ga do strongly. Plane-wave PAW DFT on slabs in the DFT code, with no zero-point terms. A learned potential proposed the structures, r²SCAN+rVV10 converged them, and any other method is a single point on those. This sort of step hasn't been checked against measurements on surfaces. RPBE has no dispersion term, so can put a state that dispersion binds, as it does a large adsorbed molecule, far too high. The methods' agreement is therefore also counted without it. A search with twice the effort and another seed led DFT to a highest saddle or a product over 0.1 eV lower in 8 of 28 repeated cases (by up to 1.19 eV), and to another sort of outcome in 3. On bare oxides alone, it found a lower one in 4 of 7. Products in which the halogen has also taken the site of one of the surface's O weren't sought, so the series leave out the few that turned up. "], "members": [{"member": "amorphous SiO₂ with 1.4 free OH per nm²", "note": "O* + BF₃ → O–BF₂* + F*. B goes to a bridging O of the same Si atom. The B–O bond forms before the path's start. A rough scan in DFT found no higher saddle on the way into that adduct. The reacting Si is in a strained three-membered ring, so it's probably more reactive than most of a silica surface. It's on the prepared surface, which can rebuild to a lower form. Its own record lists a doubt. It counts from the gas bound at another site. ", "r²SCAN+rVV10": 0.53, "HSE06-D3(BJ)": 0.52, "rev-vdW-DF2": 0.51, "RPBE": 0.29, "ωB97M-V": 0.55}, {"member": "bare MgO(100)", "note": "O* + BF₃ → O–BF₂* + F*. B goes to a bridging O of the same Mg atom. A learned potential found a saddle 0.9 eV lower, which doesn't lead to the named product. The B–O bond forms before the path's start. A rough scan in DFT found no higher saddle on the way into that adduct. Its path's highest saddle is another motion's."}, {"member": "bare amorphous Al₂O₃", "note": "O* + BF₃ → O–BF₂* + F*. B goes to a bridging O of the same Al atom. A path with no barrier was found."}, {"member": "bare amorphous HfO₂", "note": "O* + BF₃ → O–BF₂* + F*. B goes to a bridging O that isn't bonded to that Hf atom. A path with no barrier was found."}, {"member": "bare bixbyite In₂O₃(111)", "note": "No reliable value was found."}, {"member": "bare bixbyite Y₂O₃(111)", "note": "O* + BF₃ → O–BF₂* + F*. B goes to a bridging O of the same Y atom. The B–O bond forms before the path's start. Any barrier on the way into that adduct is unknown. The ligand lands beside the reacting atom.", "r²SCAN+rVV10": 0.47, "HSE06-D3(BJ)": 0.54, "rev-vdW-DF2": 0.43, "RPBE": 0.39, "ωB97M-V": 0.48}, {"member": "bare monoclinic HfO₂(-111)", "note": "O* + BF₃ → O–BF₂* + F*. B goes to a bridging O of the same Hf atom. The B–O bond is already made at the path's start, so its saddle is only a later part's, and an earlier one may lie higher. Its own record lists a doubt. ", "r²SCAN+rVV10": 0.42, "HSE06-D3(BJ)": 0.43, "rev-vdW-DF2": 0.38, "RPBE": 0.3, "ωB97M-V": 0.45}, {"member": "bare monoclinic ZrO₂(-111)", "note": "O* + BF₃ → O–BF₂* + F*. B goes to a bridging O of the same Zr atom. The B–O bond is already made at the path's start, so its saddle is only a later part's, and an earlier one may lie higher. The ligand lands beside the reacting atom. Its own record lists a doubt.", "r²SCAN+rVV10": 0.28, "HSE06-D3(BJ)": 0.29, "rev-vdW-DF2": 0.22, "RPBE": 0.11, "ωB97M-V": 0.28}, {"member": "bare rutile SnO₂(110)", "note": "O* + BF₃ → O–BF₂* + F*. B goes to a bridging O that isn't bonded to that Sn atom. No saddle was found on its path, and the barrier is unknown."}, {"member": "bare rutile TiO₂(110)", "note": "O* + BF₃ → O–BF₂* + F*. B goes to a bridging O that isn't bonded to that Ti atom. A path with no barrier was found."}, {"member": "bare wurtzite ZnO(10-10)", "note": "O* + BF₃ → O–BF₂* + F*. B goes to a bridging O of the same Zn atom. The B–O bond is already made at the path's start, so its saddle is only a later part's, and an earlier one may lie higher. Its own record lists a doubt.", "r²SCAN+rVV10": 0.5, "HSE06-D3(BJ)": 0.58, "rev-vdW-DF2": 0.46, "RPBE": 0.37, "ωB97M-V": 0.5}, {"member": "bare α-Al₂O₃(0001)", "note": "O* + BF₃ → O–BF₂* + F*. B goes to a bridging O of the same Al atom. The B–O bond forms before the path's start. Any barrier on the way into that adduct is unknown. Its own record lists a doubt.", "r²SCAN+rVV10": 0.06, "HSE06-D3(BJ)": 0.07, "rev-vdW-DF2": 0.03, "RPBE": -0.04, "ωB97M-V": 0.05}, {"member": "bare α-MoO₃(010)", "note": "O* + BF₃ → O–BF₂* + F*. B goes to a terminal O that isn't bonded to that Mo atom. The path rises with no saddle."}, {"member": "bare β-Ga₂O₃(010)", "note": "O* + BF₃ → O–BF₂* + F*. B goes to a bridging O of the same Ga atom. The B–O bond forms before the path's start. Any barrier on the way into that adduct is unknown. It's on the prepared surface, which can rebuild to a lower form.", "r²SCAN+rVV10": 0.2, "HSE06-D3(BJ)": 0.23, "rev-vdW-DF2": 0.18, "RPBE": 0.14, "ωB97M-V": 0.2}], "agreement": {"margin": 0.03, "all methods but RPBE": {"on_each_member's_sign": {"agree": 6, "disagree": 0, "too_close_to_tell": 1}, "on_each_pair's_order": {"agree": 17, "disagree": 1, "too_close_to_tell": 3}}, "all methods": {"on_each_member's_sign": {"agree": 6, "disagree": 1}, "on_each_pair's_order": {"agree": 15, "disagree": 2, "too_close_to_tell": 4}}, "HSE06-D3(BJ) against r²SCAN+rVV10": {"on_each_member's_sign": {"agree": 7, "disagree": 0}, "on_each_pair's_order": {"agree": 18, "disagree": 0, "too_close_to_tell": 3}, "mean_difference": 0.0286, "mean_absolute_difference_as_percent_of_the_mean_size": 8.9, "mean_absolute_difference_in_changes_between_members_as_percent_of_their_mean_size": 18.6}, "rev-vdW-DF2 against r²SCAN+rVV10": {"on_each_member's_sign": {"agree": 6, "disagree": 0, "too_close_to_tell": 1}, "on_each_pair's_order": {"agree": 19, "disagree": 0, "too_close_to_tell": 2}, "mean_difference": -0.0357, "mean_absolute_difference_as_percent_of_the_mean_size": 10.2, "mean_absolute_difference_in_changes_between_members_as_percent_of_their_mean_size": 7.7}, "ωB97M-V against r²SCAN+rVV10": {"on_each_member's_sign": {"agree": 7, "disagree": 0}, "on_each_pair's_order": {"agree": 18, "disagree": 0, "too_close_to_tell": 3}, "mean_difference": 0.00714, "mean_absolute_difference_as_percent_of_the_mean_size": 2.8, "mean_absolute_difference_in_changes_between_members_as_percent_of_their_mean_size": 7.7}, "RPBE against r²SCAN+rVV10": {"on_each_member's_sign": {"agree": 6, "disagree": 1}, "on_each_pair's_order": {"agree": 16, "disagree": 1, "too_close_to_tell": 4}, "mean_difference": -0.129, "mean_absolute_difference_as_percent_of_the_mean_size": 36.6, "mean_absolute_difference_in_changes_between_members_as_percent_of_their_mean_size": 34.1}}}, {"quantity": "the largest rise on the whole way from the reactants to the products, any desorption included, in eV", "methods_and_checks": ["A model of a step in thermal atomic layer etching. Materials and reagents are varied systematically, so this pair needn't be a known or workable etch. A star marks what is bound to the surface. Each gas is the one written molecule, though some would condense or form dimers, as those of Al and Ga do strongly. Plane-wave PAW DFT on slabs in the DFT code, with no zero-point terms. A learned potential proposed the structures, r²SCAN+rVV10 converged them, and any other method is a single point on those. This sort of step hasn't been checked against measurements on surfaces. RPBE has no dispersion term, so can put a state that dispersion binds, as it does a large adsorbed molecule, far too high. The methods' agreement is therefore also counted without it. A search with twice the effort and another seed led DFT to a highest saddle or a product over 0.1 eV lower in 8 of 28 repeated cases (by up to 1.19 eV), and to another sort of outcome in 3. On bare oxides alone, it found a lower one in 4 of 7. Products in which the halogen has also taken the site of one of the surface's O weren't sought, so the series leave out the few that turned up. "], "members": [{"member": "amorphous SiO₂ with 1.4 free OH per nm²", "note": "O* + BF₃ → O–BF₂* + F*. B goes to a bridging O of the same Si atom. The B–O bond forms before the path's start. A rough scan in DFT found no higher saddle on the way into that adduct. The reacting Si is in a strained three-membered ring, so it's probably more reactive than most of a silica surface. It's on the prepared surface, which can rebuild to a lower form. Its own record lists a doubt. It counts from the gas bound at another site. ", "r²SCAN+rVV10": 0.53, "HSE06-D3(BJ)": 0.52, "rev-vdW-DF2": 0.51, "RPBE": 0.48, "ωB97M-V": 0.55}, {"member": "bare MgO(100)", "note": "O* + BF₃ → O–BF₂* + F*. B goes to a bridging O of the same Mg atom. A learned potential found a saddle 0.9 eV lower, which doesn't lead to the named product. The B–O bond forms before the path's start. A rough scan in DFT found no higher saddle on the way into that adduct. Its path's highest saddle is another motion's."}, {"member": "bare amorphous Al₂O₃", "note": "O* + BF₃ → O–BF₂* + F*. B goes to a bridging O of the same Al atom. A path with no barrier was found. The rise from the adsorbed complex is unknown."}, {"member": "bare amorphous HfO₂", "note": "O* + BF₃ → O–BF₂* + F*. B goes to a bridging O that isn't bonded to that Hf atom. A path with no barrier was found. The rise from the adsorbed complex is unknown."}, {"member": "bare bixbyite In₂O₃(111)", "note": "No reliable value was found."}, {"member": "bare bixbyite Y₂O₃(111)", "note": "O* + BF₃ → O–BF₂* + F*. B goes to a bridging O of the same Y atom. The B–O bond forms before the path's start. Any barrier on the way into that adduct is unknown. The ligand lands beside the reacting atom.", "r²SCAN+rVV10": 0.47, "HSE06-D3(BJ)": 0.54, "rev-vdW-DF2": 0.43, "RPBE": 0.39, "ωB97M-V": 0.48}, {"member": "bare monoclinic HfO₂(-111)", "note": "O* + BF₃ → O–BF₂* + F*. B goes to a bridging O of the same Hf atom. The B–O bond is already made at the path's start, so its saddle is only a later part's, and an earlier one may lie higher. Its own record lists a doubt. ", "r²SCAN+rVV10": 0.42, "HSE06-D3(BJ)": 0.43, "rev-vdW-DF2": 0.38, "RPBE": 0.3, "ωB97M-V": 0.45}, {"member": "bare monoclinic ZrO₂(-111)", "note": "O* + BF₃ → O–BF₂* + F*. B goes to a bridging O of the same Zr atom. The B–O bond is already made at the path's start, so its saddle is only a later part's, and an earlier one may lie higher. The ligand lands beside the reacting atom. Its own record lists a doubt.", "r²SCAN+rVV10": 0.28, "HSE06-D3(BJ)": 0.29, "rev-vdW-DF2": 0.22, "RPBE": 0.11, "ωB97M-V": 0.28}, {"member": "bare rutile SnO₂(110)", "note": "O* + BF₃ → O–BF₂* + F*. B goes to a bridging O that isn't bonded to that Sn atom. No saddle was found on its path, and the barrier is unknown."}, {"member": "bare rutile TiO₂(110)", "note": "O* + BF₃ → O–BF₂* + F*. B goes to a bridging O that isn't bonded to that Ti atom. A path with no barrier was found. The rise from the adsorbed complex is unknown."}, {"member": "bare wurtzite ZnO(10-10)", "note": "O* + BF₃ → O–BF₂* + F*. B goes to a bridging O of the same Zn atom. The B–O bond is already made at the path's start, so its saddle is only a later part's, and an earlier one may lie higher. Its own record lists a doubt.", "r²SCAN+rVV10": 0.5, "HSE06-D3(BJ)": 0.58, "rev-vdW-DF2": 0.46, "RPBE": 0.37, "ωB97M-V": 0.5}, {"member": "bare α-Al₂O₃(0001)", "note": "O* + BF₃ → O–BF₂* + F*. B goes to a bridging O of the same Al atom. The B–O bond forms before the path's start. Any barrier on the way into that adduct is unknown. Its own record lists a doubt.", "r²SCAN+rVV10": 0.06, "HSE06-D3(BJ)": 0.07, "rev-vdW-DF2": 0.03, "RPBE": 0.0, "ωB97M-V": 0.05}, {"member": "bare α-MoO₃(010)", "note": "O* + BF₃ → O–BF₂* + F*. B goes to a terminal O that isn't bonded to that Mo atom. HSE06-D3(BJ) is less sure here. No saddle was found on its path. Its own record lists a doubt.", "r²SCAN+rVV10": 0.79, "HSE06-D3(BJ)": 0.65, "rev-vdW-DF2": 0.79, "RPBE": 1.07, "ωB97M-V": 0.91}, {"member": "bare β-Ga₂O₃(010)", "note": "O* + BF₃ → O–BF₂* + F*. B goes to a bridging O of the same Ga atom. The B–O bond forms before the path's start. Any barrier on the way into that adduct is unknown. It's on the prepared surface, which can rebuild to a lower form.", "r²SCAN+rVV10": 0.2, "HSE06-D3(BJ)": 0.23, "rev-vdW-DF2": 0.18, "RPBE": 0.14, "ωB97M-V": 0.2}], "agreement": {"margin": 0.03, "all methods but RPBE": {"on_each_member's_sign": {"agree": 7, "disagree": 0, "too_close_to_tell": 1}, "on_each_pair's_order": {"agree": 24, "disagree": 1, "too_close_to_tell": 3}}, "all methods": {"on_each_member's_sign": {"agree": 7, "disagree": 0, "too_close_to_tell": 1}, "on_each_pair's_order": {"agree": 23, "disagree": 1, "too_close_to_tell": 4}}, "HSE06-D3(BJ) against r²SCAN+rVV10": {"on_each_member's_sign": {"agree": 8, "disagree": 0}, "on_each_pair's_order": {"agree": 25, "disagree": 0, "too_close_to_tell": 3}, "mean_difference": 0.0075, "mean_absolute_difference_as_percent_of_the_mean_size": 11.1, "mean_absolute_difference_in_changes_between_members_as_percent_of_their_mean_size": 26.8}, "rev-vdW-DF2 against r²SCAN+rVV10": {"on_each_member's_sign": {"agree": 7, "disagree": 0, "too_close_to_tell": 1}, "on_each_pair's_order": {"agree": 26, "disagree": 0, "too_close_to_tell": 2}, "mean_difference": -0.0312, "mean_absolute_difference_as_percent_of_the_mean_size": 7.7, "mean_absolute_difference_in_changes_between_members_as_percent_of_their_mean_size": 7.9}, "ωB97M-V against r²SCAN+rVV10": {"on_each_member's_sign": {"agree": 8, "disagree": 0}, "on_each_pair's_order": {"agree": 25, "disagree": 0, "too_close_to_tell": 3}, "mean_difference": 0.0213, "mean_absolute_difference_as_percent_of_the_mean_size": 5.8, "mean_absolute_difference_in_changes_between_members_as_percent_of_their_mean_size": 15.1}, "RPBE against r²SCAN+rVV10": {"on_each_member's_sign": {"agree": 7, "disagree": 0, "too_close_to_tell": 1}, "on_each_pair's_order": {"agree": 25, "disagree": 0, "too_close_to_tell": 3}, "mean_difference": -0.0488, "mean_absolute_difference_as_percent_of_the_mean_size": 29.2, "mean_absolute_difference_in_changes_between_members_as_percent_of_their_mean_size": 50.2}}}, {"quantity": "the saddle's energy from the gas, in eV", "methods_and_checks": ["A model of a step in thermal atomic layer etching. Materials and reagents are varied systematically, so this pair needn't be a known or workable etch. A star marks what is bound to the surface. Each gas is the one written molecule, though some would condense or form dimers, as those of Al and Ga do strongly. Plane-wave PAW DFT on slabs in the DFT code, with no zero-point terms. A learned potential proposed the structures, r²SCAN+rVV10 converged them, and any other method is a single point on those. This sort of step hasn't been checked against measurements on surfaces. RPBE has no dispersion term, so can put a state that dispersion binds, as it does a large adsorbed molecule, far too high. The methods' agreement is therefore also counted without it. A search with twice the effort and another seed led DFT to a highest saddle or a product over 0.1 eV lower in 8 of 28 repeated cases (by up to 1.19 eV), and to another sort of outcome in 3. On bare oxides alone, it found a lower one in 4 of 7. Products in which the halogen has also taken the site of one of the surface's O weren't sought, so the series leave out the few that turned up. "], "members": [{"member": "amorphous SiO₂ with 1.4 free OH per nm²", "note": "O* + BF₃ → O–BF₂* + F*. B goes to a bridging O of the same Si atom. The B–O bond forms before the path's start. A rough scan in DFT found no higher saddle on the way into that adduct. The reacting Si is in a strained three-membered ring, so it's probably more reactive than most of a silica surface. It's on the prepared surface, which can rebuild to a lower form. Its own record lists a doubt.", "r²SCAN+rVV10": -0.25, "HSE06-D3(BJ)": -0.15, "rev-vdW-DF2": -0.07, "RPBE": 0.48, "ωB97M-V": -0.2}, {"member": "bare MgO(100)", "note": "O* + BF₃ → O–BF₂* + F*. B goes to a bridging O of the same Mg atom. A learned potential found a saddle 0.9 eV lower, which doesn't lead to the named product. The B–O bond forms before the path's start. A rough scan in DFT found no higher saddle on the way into that adduct. Its path's highest saddle is another motion's."}, {"member": "bare amorphous Al₂O₃", "note": "O* + BF₃ → O–BF₂* + F*. B goes to a bridging O of the same Al atom. A path with no barrier was found."}, {"member": "bare amorphous HfO₂", "note": "O* + BF₃ → O–BF₂* + F*. B goes to a bridging O that isn't bonded to that Hf atom. A path with no barrier was found."}, {"member": "bare bixbyite In₂O₃(111)", "note": "No reliable value was found."}, {"member": "bare bixbyite Y₂O₃(111)", "note": "O* + BF₃ → O–BF₂* + F*. B goes to a bridging O of the same Y atom. The B–O bond forms before the path's start. Any barrier on the way into that adduct is unknown. The ligand lands beside the reacting atom.", "r²SCAN+rVV10": -2.47, "HSE06-D3(BJ)": -2.38, "rev-vdW-DF2": -2.19, "RPBE": -1.6, "ωB97M-V": -2.49}, {"member": "bare monoclinic HfO₂(-111)", "note": "O* + BF₃ → O–BF₂* + F*. B goes to a bridging O of the same Hf atom. The B–O bond is already made at the path's start, so its saddle is only a later part's, and an earlier one may lie higher. Its own record lists a doubt. ", "r²SCAN+rVV10": -2.14, "HSE06-D3(BJ)": -2.0, "rev-vdW-DF2": -1.76, "RPBE": -0.92, "ωB97M-V": -2.17}, {"member": "bare monoclinic ZrO₂(-111)", "note": "O* + BF₃ → O–BF₂* + F*. B goes to a bridging O of the same Zr atom. The B–O bond is already made at the path's start, so its saddle is only a later part's, and an earlier one may lie higher. The ligand lands beside the reacting atom. Its own record lists a doubt.", "r²SCAN+rVV10": -2.2, "HSE06-D3(BJ)": -2.09, "rev-vdW-DF2": -1.88, "RPBE": -1.07, "ωB97M-V": -2.26}, {"member": "bare rutile SnO₂(110)", "note": "O* + BF₃ → O–BF₂* + F*. B goes to a bridging O that isn't bonded to that Sn atom. No saddle was found on its path, and the barrier is unknown."}, {"member": "bare rutile TiO₂(110)", "note": "O* + BF₃ → O–BF₂* + F*. B goes to a bridging O that isn't bonded to that Ti atom. A path with no barrier was found."}, {"member": "bare wurtzite ZnO(10-10)", "note": "O* + BF₃ → O–BF₂* + F*. B goes to a bridging O of the same Zn atom. The B–O bond is already made at the path's start, so its saddle is only a later part's, and an earlier one may lie higher. Its own record lists a doubt.", "r²SCAN+rVV10": -1.4, "HSE06-D3(BJ)": -1.27, "rev-vdW-DF2": -1.11, "RPBE": -0.54, "ωB97M-V": -1.46}, {"member": "bare α-Al₂O₃(0001)", "note": "O* + BF₃ → O–BF₂* + F*. B goes to a bridging O of the same Al atom. The B–O bond forms before the path's start. Any barrier on the way into that adduct is unknown. Its own record lists a doubt.", "r²SCAN+rVV10": -1.73, "HSE06-D3(BJ)": -1.55, "rev-vdW-DF2": -1.52, "RPBE": -0.87, "ωB97M-V": -1.69}, {"member": "bare α-MoO₃(010)", "note": "O* + BF₃ → O–BF₂* + F*. B goes to a terminal O that isn't bonded to that Mo atom. The path rises with no saddle."}, {"member": "bare β-Ga₂O₃(010)", "note": "O* + BF₃ → O–BF₂* + F*. B goes to a bridging O of the same Ga atom. The B–O bond forms before the path's start. Any barrier on the way into that adduct is unknown. It's on the prepared surface, which can rebuild to a lower form.", "r²SCAN+rVV10": -2.34, "HSE06-D3(BJ)": -2.16, "rev-vdW-DF2": -1.88, "RPBE": -1.13, "ωB97M-V": -2.33}], "agreement": {"margin": 0.03, "all methods but RPBE": {"on_each_member's_sign": {"agree": 7, "disagree": 0}, "on_each_pair's_order": {"agree": 20, "disagree": 0, "too_close_to_tell": 1}}, "all methods": {"on_each_member's_sign": {"agree": 6, "disagree": 1}, "on_each_pair's_order": {"agree": 20, "disagree": 0, "too_close_to_tell": 1}}, "HSE06-D3(BJ) against r²SCAN+rVV10": {"on_each_member's_sign": {"agree": 7, "disagree": 0}, "on_each_pair's_order": {"agree": 21, "disagree": 0}, "mean_difference": 0.133, "mean_absolute_difference_as_percent_of_the_mean_size": 7.4, "mean_absolute_difference_in_changes_between_members_as_percent_of_their_mean_size": 5.1}, "rev-vdW-DF2 against r²SCAN+rVV10": {"on_each_member's_sign": {"agree": 7, "disagree": 0}, "on_each_pair's_order": {"agree": 20, "disagree": 0, "too_close_to_tell": 1}, "mean_difference": 0.303, "mean_absolute_difference_as_percent_of_the_mean_size": 16.9, "mean_absolute_difference_in_changes_between_members_as_percent_of_their_mean_size": 13.5}, "ωB97M-V against r²SCAN+rVV10": {"on_each_member's_sign": {"agree": 7, "disagree": 0}, "on_each_pair's_order": {"agree": 21, "disagree": 0}, "mean_difference": -0.01, "mean_absolute_difference_as_percent_of_the_mean_size": 2.2, "mean_absolute_difference_in_changes_between_members_as_percent_of_their_mean_size": 6.3}, "RPBE against r²SCAN+rVV10": {"on_each_member's_sign": {"agree": 6, "disagree": 1}, "on_each_pair's_order": {"agree": 21, "disagree": 0}, "mean_difference": 0.983, "mean_absolute_difference_as_percent_of_the_mean_size": 54.9, "mean_absolute_difference_in_changes_between_members_as_percent_of_their_mean_size": 27.1}}}, {"quantity": "the adsorption energy, in eV", "methods_and_checks": ["A model of a step in thermal atomic layer etching. Materials and reagents are varied systematically, so this pair needn't be a known or workable etch. A star marks what is bound to the surface. Each gas is the one written molecule, though some would condense or form dimers, as those of Al and Ga do strongly. Plane-wave PAW DFT on slabs in the DFT code, with no zero-point terms. A learned potential proposed the structures, r²SCAN+rVV10 converged them, and any other method is a single point on those. This sort of step hasn't been checked against measurements on surfaces. RPBE has no dispersion term, so can put a state that dispersion binds, as it does a large adsorbed molecule, far too high. The methods' agreement is therefore also counted without it. A search with twice the effort and another seed led DFT to a highest saddle or a product over 0.1 eV lower in 8 of 28 repeated cases (by up to 1.19 eV), and to another sort of outcome in 3. On bare oxides alone, it found a lower one in 4 of 7. Products in which the halogen has also taken the site of one of the surface's O weren't sought, so the series leave out the few that turned up. "], "members": [{"member": "amorphous SiO₂ with 1.4 free OH per nm²", "note": "O* + BF₃ → O–BF₂* + F*. The gas is bound as an adduct, by its B to the surface's O. The reacting Si is in a strained three-membered ring, so it's probably more reactive than most of a silica surface. It's on the prepared surface, which can rebuild to a lower form. Its own record lists a doubt. ", "r²SCAN+rVV10": -0.79, "HSE06-D3(BJ)": -0.67, "rev-vdW-DF2": -0.58, "RPBE": 0.24, "ωB97M-V": -0.75}, {"member": "bare MgO(100)", "note": "O* + BF₃ → O–BF₂* + F*. The gas is bound as an adduct, by its B to the surface's O. Its own record lists a doubt.", "r²SCAN+rVV10": -2.31, "HSE06-D3(BJ)": -2.29, "rev-vdW-DF2": -1.95, "RPBE": -1.24, "ωB97M-V": -2.25}, {"member": "bare amorphous Al₂O₃", "note": "O* + BF₃ → O–BF₂* + F*. The gas is bound as an adduct, by its B to the surface's O. Its own record lists a doubt.", "r²SCAN+rVV10": -1.76, "HSE06-D3(BJ)": -1.6, "rev-vdW-DF2": -1.56, "RPBE": -0.98, "ωB97M-V": -1.7}, {"member": "bare amorphous HfO₂", "note": "O* + BF₃ → O–BF₂* + F*. The gas is bound as an adduct, by its B to the surface's O. A ligand has all but passed to the surface. Its own record lists a doubt.", "r²SCAN+rVV10": -2.42, "HSE06-D3(BJ)": -2.31, "rev-vdW-DF2": -2.05, "RPBE": -1.29, "ωB97M-V": -2.44}, {"member": "bare bixbyite In₂O₃(111)", "note": "O* + BF₃ → O–BF₂* + F*. The gas is bound as an adduct, by its B to the surface's O. The ligand lands beside the reacting atom.", "r²SCAN+rVV10": -2.08, "HSE06-D3(BJ)": -2.03, "rev-vdW-DF2": -1.65, "RPBE": -0.97, "ωB97M-V": -2.14}, {"member": "bare bixbyite Y₂O₃(111)", "note": "O* + BF₃ → O–BF₂* + F*. The gas is bound as an adduct, by its B to the surface's O. The ligand lands beside the reacting atom.", "r²SCAN+rVV10": -2.94, "HSE06-D3(BJ)": -2.93, "rev-vdW-DF2": -2.62, "RPBE": -1.99, "ωB97M-V": -2.97}, {"member": "bare monoclinic HfO₂(-111)", "note": "O* + BF₃ → O–BF₂* + F*. The gas is bound as an adduct, by its B to the surface's O. Its own record lists a doubt.", "r²SCAN+rVV10": -2.56, "HSE06-D3(BJ)": -2.43, "rev-vdW-DF2": -2.15, "RPBE": -1.23, "ωB97M-V": -2.62}, {"member": "bare monoclinic ZrO₂(-111)", "note": "O* + BF₃ → O–BF₂* + F*. The gas is bound as an adduct, by its B to the surface's O. The ligand lands beside the reacting atom. Its own record lists a doubt.", "r²SCAN+rVV10": -2.48, "HSE06-D3(BJ)": -2.37, "rev-vdW-DF2": -2.1, "RPBE": -1.18, "ωB97M-V": -2.54}, {"member": "bare rutile TiO₂(110)", "note": "O* + BF₃ → O–BF₂* + F*. The gas is bound as an adduct, by its B to the surface's O. Its own record lists a doubt.", "r²SCAN+rVV10": -1.14, "HSE06-D3(BJ)": -0.95, "rev-vdW-DF2": -0.8, "RPBE": 0.21, "ωB97M-V": -1.05}, {"member": "bare wurtzite ZnO(10-10)", "note": "O* + BF₃ → O–BF₂* + F*. The gas is bound as an adduct, by its B to the surface's O. Its own record lists a doubt.", "r²SCAN+rVV10": -1.9, "HSE06-D3(BJ)": -1.85, "rev-vdW-DF2": -1.57, "RPBE": -0.91, "ωB97M-V": -1.96}, {"member": "bare α-Al₂O₃(0001)", "note": "O* + BF₃ → O–BF₂* + F*. The gas is bound as an adduct, by its B to the surface's O. A ligand has all but passed to the surface. Its own record lists a doubt.", "r²SCAN+rVV10": -1.79, "HSE06-D3(BJ)": -1.63, "rev-vdW-DF2": -1.55, "RPBE": -0.84, "ωB97M-V": -1.74}, {"member": "bare α-MoO₃(010)", "note": "O* + BF₃ → O–BF₂* + F*. HSE06-D3(BJ) is less sure here. Its own record lists a doubt.", "r²SCAN+rVV10": -0.3, "HSE06-D3(BJ)": -0.18, "rev-vdW-DF2": -0.17, "RPBE": 0.23, "ωB97M-V": -0.26}, {"member": "bare β-Ga₂O₃(010)", "note": "O* + BF₃ → O–BF₂* + F*. The gas is bound as an adduct, by its B to the surface's O. It's on the prepared surface, which can rebuild to a lower form.", "r²SCAN+rVV10": -2.54, "HSE06-D3(BJ)": -2.38, "rev-vdW-DF2": -2.06, "RPBE": -1.26, "ωB97M-V": -2.53}], "agreement": {"margin": 0.03, "all methods but RPBE": {"on_each_member's_sign": {"agree": 13, "disagree": 0}, "on_each_pair's_order": {"agree": 71, "disagree": 1, "too_close_to_tell": 6}}, "all methods": {"on_each_member's_sign": {"agree": 10, "disagree": 3}, "on_each_pair's_order": {"agree": 62, "disagree": 6, "too_close_to_tell": 10}}, "HSE06-D3(BJ) against r²SCAN+rVV10": {"on_each_member's_sign": {"agree": 13, "disagree": 0}, "on_each_pair's_order": {"agree": 74, "disagree": 0, "too_close_to_tell": 4}, "mean_difference": 0.107, "mean_absolute_difference_as_percent_of_the_mean_size": 5.6, "mean_absolute_difference_in_changes_between_members_as_percent_of_their_mean_size": 7.6}, "rev-vdW-DF2 against r²SCAN+rVV10": {"on_each_member's_sign": {"agree": 13, "disagree": 0}, "on_each_pair's_order": {"agree": 72, "disagree": 1, "too_close_to_tell": 5}, "mean_difference": 0.323, "mean_absolute_difference_as_percent_of_the_mean_size": 16.8, "mean_absolute_difference_in_changes_between_members_as_percent_of_their_mean_size": 13.5}, "ωB97M-V against r²SCAN+rVV10": {"on_each_member's_sign": {"agree": 13, "disagree": 0}, "on_each_pair's_order": {"agree": 75, "disagree": 0, "too_close_to_tell": 3}, "mean_difference": 0.00462, "mean_absolute_difference_as_percent_of_the_mean_size": 2.6, "mean_absolute_difference_in_changes_between_members_as_percent_of_their_mean_size": 7.4}, "RPBE against r²SCAN+rVV10": {"on_each_member's_sign": {"agree": 10, "disagree": 3}, "on_each_pair's_order": {"agree": 65, "disagree": 4, "too_close_to_tell": 9}, "mean_difference": 1.06, "mean_absolute_difference_as_percent_of_the_mean_size": 55.2, "mean_absolute_difference_in_changes_between_members_as_percent_of_their_mean_size": 30.5}}}, {"quantity": "the reaction energy, in eV", "methods_and_checks": ["A model of a step in thermal atomic layer etching. Materials and reagents are varied systematically, so this pair needn't be a known or workable etch. A star marks what is bound to the surface. Each gas is the one written molecule, though some would condense or form dimers, as those of Al and Ga do strongly. Plane-wave PAW DFT on slabs in the DFT code, with no zero-point terms. A learned potential proposed the structures, r²SCAN+rVV10 converged them, and any other method is a single point on those. This sort of step hasn't been checked against measurements on surfaces. RPBE has no dispersion term, so can put a state that dispersion binds, as it does a large adsorbed molecule, far too high. The methods' agreement is therefore also counted without it. A search with twice the effort and another seed led DFT to a highest saddle or a product over 0.1 eV lower in 8 of 28 repeated cases (by up to 1.19 eV), and to another sort of outcome in 3. On bare oxides alone, it found a lower one in 4 of 7. Products in which the halogen has also taken the site of one of the surface's O weren't sought, so the series leave out the few that turned up. "], "members": [{"member": "amorphous SiO₂ with 1.4 free OH per nm²", "note": "O* + BF₃ → O–BF₂* + F*. The reacting Si is in a strained three-membered ring, so it's probably more reactive than most of a silica surface. It's on the prepared surface, which can rebuild to a lower form. Its own record lists a doubt. ", "r²SCAN+rVV10": -1.99, "HSE06-D3(BJ)": -1.9, "rev-vdW-DF2": -1.64, "RPBE": -1.06, "ωB97M-V": -1.9}, {"member": "bare MgO(100)", "note": "O* + BF₃ → O–BF₂* + F*. It's to the product of this one path. Its own record lists a doubt.", "r²SCAN+rVV10": -0.04, "HSE06-D3(BJ)": 0.01, "rev-vdW-DF2": 0.06, "RPBE": 0.42, "ωB97M-V": 0.0}, {"member": "bare amorphous Al₂O₃", "note": "O* + BF₃ → O–BF₂* + F*. It's to the lowest product that was found, and not the path's own. In that product the ligand is mainly on another metal atom than the reacting one. Its own record lists a doubt.", "r²SCAN+rVV10": -2.84, "HSE06-D3(BJ)": -2.69, "rev-vdW-DF2": -2.56, "RPBE": -1.93, "ωB97M-V": -2.77}, {"member": "bare amorphous HfO₂", "note": "O* + BF₃ → O–BF₂* + F*. It's to the lowest product that was found, and not the path's own. Its own record lists a doubt.", "r²SCAN+rVV10": -3.52, "HSE06-D3(BJ)": -3.45, "rev-vdW-DF2": -3.04, "RPBE": -2.01, "ωB97M-V": -3.58}, {"member": "bare bixbyite In₂O₃(111)", "note": "O* + BF₃ → O–BF₂* + F*. It's to the lowest product that was found, and not the path's own. In that product the ligand is mainly on another metal atom than the reacting one.", "r²SCAN+rVV10": -1.99, "HSE06-D3(BJ)": -1.84, "rev-vdW-DF2": -1.64, "RPBE": -1.06, "ωB97M-V": -2.03}, {"member": "bare bixbyite Y₂O₃(111)", "note": "O* + BF₃ → O–BF₂* + F*. The ligand lands beside the reacting atom.", "r²SCAN+rVV10": -2.95, "HSE06-D3(BJ)": -2.83, "rev-vdW-DF2": -2.69, "RPBE": -2.17, "ωB97M-V": -3.01}, {"member": "bare monoclinic HfO₂(-111)", "note": "O* + BF₃ → O–BF₂* + F*. It's to the lowest product that was found, and not the path's own. In that product the ligand is mainly on another metal atom than the reacting one. Its own record lists a doubt. r²SCAN+rVV10 chose that product, and in RPBE the path's own is lower.", "r²SCAN+rVV10": -2.37, "HSE06-D3(BJ)": -2.18, "rev-vdW-DF2": -1.92, "ωB97M-V": -2.42}, {"member": "bare monoclinic ZrO₂(-111)", "note": "O* + BF₃ → O–BF₂* + F*. It's to the lowest product that was found, and not the path's own. In that product the ligand is mainly on another metal atom than the reacting one. Its own record lists a doubt. r²SCAN+rVV10 chose that product, and in RPBE the path's own is lower.", "r²SCAN+rVV10": -2.4, "HSE06-D3(BJ)": -2.17, "rev-vdW-DF2": -1.95, "ωB97M-V": -2.47}, {"member": "bare rutile SnO₂(110)", "note": "O* + BF₃ → O–BF₂* + F*. It's to the lowest product that was found, and not the path's own. Its own record lists a doubt. In the lowest product the gas's B is still only 2.3 Å from the F that it has handed over, and that state lies barely below the path's end.", "r²SCAN+rVV10": -2.04, "HSE06-D3(BJ)": -1.89, "rev-vdW-DF2": -1.62, "RPBE": -0.91, "ωB97M-V": -2.08}, {"member": "bare rutile TiO₂(110)", "note": "O* + BF₃ → O–BF₂* + F*. It's to the lowest product that was found, and not the path's own. Its own record lists a doubt. r²SCAN+rVV10 chose that product, and in RPBE the path's own is lower.", "r²SCAN+rVV10": -1.58, "HSE06-D3(BJ)": -1.46, "rev-vdW-DF2": -1.31, "RPBE": -0.5, "ωB97M-V": -1.63}, {"member": "bare wurtzite ZnO(10-10)", "note": "O* + BF₃ → O–BF₂* + F*. Its own record lists a doubt.", "r²SCAN+rVV10": -1.51, "HSE06-D3(BJ)": -1.37, "rev-vdW-DF2": -1.23, "RPBE": -0.72, "ωB97M-V": -1.58}, {"member": "bare α-Al₂O₃(0001)", "note": "O* + BF₃ → O–BF₂* + F*. In its lowest product a second ligand has largely left too, so its value isn't this step's."}, {"member": "bare α-MoO₃(010)", "note": "O* + BF₃ → O–BF₂* + F*. HSE06-D3(BJ) is less sure here. Its own record lists a doubt.", "r²SCAN+rVV10": 0.49, "HSE06-D3(BJ)": 0.47, "rev-vdW-DF2": 0.62, "RPBE": 1.07, "ωB97M-V": 0.66}, {"member": "bare β-Ga₂O₃(010)", "note": "O* + BF₃ → O–BF₂* + F*. It's on the prepared surface, which can rebuild to a lower form.", "r²SCAN+rVV10": -2.81, "HSE06-D3(BJ)": -2.69, "rev-vdW-DF2": -2.45, "RPBE": -1.78, "ωB97M-V": -2.84}]}]}